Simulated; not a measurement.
{"material": "Pm-3m YbHg(110) on F-43m InSb(110)", "family": "metals on semiconductors and insulators", "design": {"substrate": "InSb", "film": "YbHg", "fit": 1}, "method": "One abrupt interface between two stoichiometric slabs in vacuum, at 0 K, with the film strained to the substrate. Indices are on the axes of each space group's standard setting. Each crystal was relaxed beforehand in r²SCAN+rVV10 in VASP. The learned potential PET-MAD ranked its faces and endings, and with D3 chose the arrangement, and but for magnetic metals and some other magnets set the film's thinning and inner displacements and each slab's far face, which DFT holds as they are. r²SCAN+rVV10 in our DFT code (PAW, 480 eV, dipole correction) relaxed up to 6 Å on each side of the interface, and the same atoms of each slab alone, for up to three pairs of endings. The values are those of the pair with the highest work of separation less the cost of its two cuts, which is the potential's less what the bare slabs gain in DFT. Band edges are those of the unstrained bulk crystals in HSE06, plus any spin–orbit shift from r²SCAN in VASP, lined up by the atoms' potentials in each slab's middle, and followed to the interface along any field there.", "check_against_measurements": {"summary": "The barriers were compared with published measurements on 249 pairs, whatever face was measured and with a pair's two barriers related by its measured gap, and were 0.45 eV off for electrons and 0.53 for holes (root mean square), with the largest misses on wide gaps. Their differences between two substrates under one metal beat predicting none, though for electrons only narrowly without the gaps of over 5 eV, but those between two metals on one substrate didn't: they were 0.44 eV off against 0.38, though 70% of those measured at 0.2 eV or more had the right sign. The works were compared with those of 62 pairs, mostly from liquid drops on ceramics or glass and then raised by 28% (the median by which the solid metals' calculated surface energies exceed their liquids' measured surface tensions), and were 0.76 J/m² too high on average, most of all on nitrides, SiC and diamond, and their differences were worse than predicting none (1.04 against 0.54 J/m²). The dipole is unchecked. Where two metals' barriers were calculated to differ by 0.65 eV or more, the measured difference was typically a third of that, so a ranking of metals is the calculation's, and may not hold in real contacts. The 25 electron barriers that were calculated at 0.6 eV or less, with 1.5 eV or more for holes, were 0.5 eV too low on average. About a fifth of the library was added after this comparison: most of its magnets, ordered alloys and semimetals, every crystal of over 24 atoms, and those with Pr, Nd or a noble gas. Eleven electron barriers with those metals, seven of them Cr's, were then 0.77 eV off, or 0.43 without Cr on BN, which was 2.2 eV too low. Three more were stopped unfinished.", "properties": {"electron barrier": {"bar": "missed, with an error in a change of substrate of 0.63 eV, against a bar of 0.40 and 1.31 for predicting no change", "least_change_taken_as_resolved": "0.65 eV"}, "hole barrier": {"bar": "missed, with an error in a change of substrate of 0.80 eV, against a bar of 0.40 and 1.71 for predicting no change", "least_change_taken_as_resolved": "0.8 eV"}}, "failed": {"a barrier's change between two metals on one substrate": "an error of 0.44 eV, against a bar of 0.40 and 0.38 for predicting no change", "work of separation": "an error in a change of 1.04 J/m², against a bar of 0.45 and 0.54 for predicting no change"}}, "warnings": ["Nothing tests how far the two crystals would react in time, or whether this interface could be grown. Other faces, endings or oxygen contents can give very different values."], "caution": "Some of these results are doubtful; see the notes after them.", "substrate": {"formula": "InSb", "space_group": "F-43m", "lattice_lengths_A": [6.528, 6.528, 6.528], "face": "(110)", "cells_in_the_ending": 1, "outer_planes_before_relaxing": "InSb, InSb at 2.3 Å", "on_the_relaxed_bare_face": "each element's outermost atom lies at a depth of 0.0 Å for Sb and 0.8 Å for In", "hse06_gap_eV": 0.09, "r2scan_rvv10_gap_without_spin_orbit_coupling_eV": 0.09, "spin_orbit_coupling_included": true, "bare_ionisation_energy_eV": 4.59, "bare_electron_affinity_eV": 4.5}, "film": {"formula": "YbHg", "space_group": "Pm-3m", "lattice_lengths_A": [3.637, 3.637, 3.637], "face": "(110)", "cells_in_the_ending": 1, "outer_planes_before_relaxing": "YbHg, YbHg at 2.6 Å", "on_the_relaxed_bare_face": "each element's outermost atom lies at a depth of 0.0 Å for Yb and 0.1 Å for Hg", "note": "The lattice lengths are the unstrained crystal's, and the bare levels the strained film's.", "bare_work_function_eV": 3.3}, "fit": "3 cells of YbHg(110) on 2 of InSb(110), with [1-11] along [001], in 60.3 Å² and 70 atoms; the film is strained by +3.6% and +3.6% in the plane and −2.6% along its normal", "values": {"electron_barrier_eV": -0.13, "hole_barrier_eV": 0.21, "work_of_separation_J_per_m2": 1.3, "shortest_distance_across_A": 2.9, "interface_dipole_eV": -1.07}, "standard_errors": {"electron_barrier_eV": 0.2, "hole_barrier_eV": 0.2, "interface_dipole_eV": 0.2}, "definitions": {"electron_barrier_eV": "The substrate's conduction edge less the Fermi level.", "hole_barrier_eV": "The Fermi level less the substrate's valence edge.", "work_of_separation_J_per_m2": "The energy to part the interface into two relaxed slabs, with the film still strained.", "shortest_distance_across_A": "The shortest distance between an atom of the substrate and one of the film.", "interface_dipole_eV": "How far joining raises the film's levels against the substrate's, from where a common vacuum level puts them.", "standard_errors": "Rough allowances for tied endings, a field in a slab, charge in r²SCAN's bands or a semimetal's gap on the k-mesh. They aren't statistical, and leave out the method's own error."}, "search": ["the learned potential PET-MAD, with D3's dispersion, relaxed 32 placings, and has a work of separation of 1.25 J/m² for this one", "InSb ends, before relaxing and in one cell of its face, in InSb, InSb at 2.3 Å", "YbHg ends, before relaxing and in one cell of its face, in YbHg, YbHg at 2.6 Å", "the potential has no spin, and was given Ca in place of Yb"], "other_endings": [], "bonding": "shortest distance across 2.90 Å (Hg–In, the film's atom first); contacts within 1.17 times their covalent radii and 0.7 Å of both atoms' shortest: Hg–In 3.3 per nm² at 2.90–2.99 Å, Hg–Sb 1.7 per nm² at 2.96 Å, Yb–Sb 6.6 per nm² at 3.14–3.50 Å, Yb–In 5.0 per nm² at 3.20–3.52 Å", "structure": {"cell_A": [[0.0, 6.528, 0.0], [-9.231, 0.0, 0.0], [0.0, 0.0, 48.0]], "symbols": "In Sb In Sb In Sb In Sb In Sb In Sb In Sb In Sb In Sb In Sb In Sb In Sb In Sb In Sb In Sb In Sb In Sb In Sb In Sb In Sb Yb Hg Yb Hg Yb Hg Yb Hg Yb Hg Yb Hg Yb Hg Yb Hg Yb Hg Yb Hg Yb Hg Yb Hg Yb Hg Yb Hg Yb Hg", "substrate_atoms": 40, "positions_from_the_learned_potential_A": [[-2.31, 3.73, 7.77], [-4.62, 5.1, 6.95], [-4.61, 6.47, 9.45], [-2.3, 1.58, 9.55], [-2.31, 3.26, 11.82], [-4.62, 4.9, 11.82], [-4.62, 0.0, 14.13], [-2.31, 1.63, 14.13], [-2.31, 3.26, 16.44], [-4.62, 4.9, 16.44], [-4.62, 0.0, 18.74], [-2.31, 1.63, 18.74], [-2.31, 3.26, 21.05], [-4.62, 4.9, 21.05], [-4.62, 0.0, 23.36], [-2.31, 1.63, 23.36], [-2.31, 3.24, 25.69], [-4.61, 4.88, 25.64], [-4.71, 6.3, 28.05], [-2.37, 1.69, 28.09], [-6.93, 3.73, 7.77], [-9.23, 5.1, 6.95], [-9.22, 6.47, 9.45], [-6.92, 1.58, 9.55], [-6.92, 3.26, 11.82], [0.0, 4.9, 11.82], [0.0, 0.0, 14.13], [-6.92, 1.63, 14.13], [-6.92, 3.26, 16.44], [0.0, 4.9, 16.44], [0.0, 0.0, 18.74], [-6.92, 1.63, 18.74], [-6.92, 3.26, 21.05], [0.0, 4.9, 21.05], [0.0, 0.0, 23.36], [-6.92, 1.63, 23.36], [-6.94, 3.31, 25.6], [-0.02, 4.92, 25.7], [-9.18, 0.01, 28.04], [-6.89, 1.75, 27.94], [-1.92, 6.21, 41.05], [-1.92, 2.94, 40.94], [-0.38, 1.86, 38.37], [-3.46, 0.77, 38.46], [-1.92, 6.21, 35.77], [-1.92, 2.95, 35.77], [-0.37, 1.81, 33.19], [-3.47, 0.77, 33.07], [-2.06, 6.08, 30.43], [-1.9, 2.9, 30.8], [-5.0, 1.86, 41.05], [-5.0, 5.12, 40.94], [-3.46, 4.03, 38.37], [-6.53, 2.95, 38.46], [-5.0, 1.86, 35.77], [-5.0, 5.12, 35.77], [-3.49, 4.03, 33.2], [-6.65, 3.08, 32.91], [-4.91, 2.0, 30.37], [-5.12, 5.2, 30.73], [-8.07, 4.03, 41.05], [-8.08, 0.77, 40.94], [-6.53, 6.21, 38.37], [-0.38, 5.12, 38.46], [-8.07, 4.03, 35.77], [-8.07, 0.77, 35.77], [-6.51, 6.27, 33.23], [-0.33, 5.04, 33.09], [-8.16, 3.88, 30.0], [-8.09, 0.55, 30.76]], "relaxed_positions_A": [[-2.31, 3.73, 7.77], [-4.62, 5.1, 6.95], [-4.61, 6.47, 9.45], [-2.3, 1.58, 9.55], [-2.31, 3.26, 11.82], [-4.62, 4.9, 11.82], [-4.62, 0.0, 14.13], [-2.31, 1.63, 14.13], [-2.31, 3.26, 16.44], [-4.62, 4.9, 16.44], [-4.62, 0.0, 18.74], [-2.31, 1.63, 18.74], [-2.31, 3.26, 21.05], [-4.62, 4.9, 21.05], [-4.62, 0.0, 23.36], [-2.31, 1.63, 23.36], [-2.31, 3.23, 25.7], [-4.62, 4.89, 25.66], [-4.73, 6.33, 28.07], [-2.38, 1.66, 28.09], [-6.93, 3.73, 7.77], [-9.23, 5.1, 6.95], [-9.22, 6.47, 9.45], [-6.92, 1.58, 9.55], [-6.92, 3.26, 11.82], [0.0, 4.9, 11.82], [0.0, 0.0, 14.13], [-6.92, 1.63, 14.13], [-6.92, 3.26, 16.44], [0.0, 4.9, 16.44], [0.0, 0.0, 18.74], [-6.92, 1.63, 18.74], [-6.92, 3.26, 21.05], [0.0, 4.9, 21.05], [0.0, 0.0, 23.36], [-6.92, 1.63, 23.36], [-6.94, 3.3, 25.62], [-0.02, 4.92, 25.68], [-9.17, -0.07, 28.08], [-6.94, 1.81, 28.02], [-1.92, 6.2, 40.92], [-1.92, 2.94, 40.82], [-0.38, 1.85, 38.25], [-3.45, 0.77, 38.33], [-1.92, 6.2, 35.65], [-1.92, 2.94, 35.65], [-0.4, 1.87, 33.15], [-3.47, 0.76, 33.04], [-2.02, 6.13, 30.49], [-1.92, 2.97, 30.69], [-4.99, 1.85, 40.92], [-5.0, 5.11, 40.82], [-3.45, 4.03, 38.25], [-6.53, 2.94, 38.33], [-5.0, 1.85, 35.65], [-5.0, 5.12, 35.65], [-3.46, 4.02, 33.14], [-6.57, 2.98, 33.02], [-4.95, 1.92, 30.45], [-5.03, 5.11, 30.68], [-8.07, 4.03, 40.92], [-8.07, 0.76, 40.82], [-6.53, 6.2, 38.25], [-0.38, 5.12, 38.33], [-8.07, 4.03, 35.65], [-8.07, 0.76, 35.65], [-6.51, 6.19, 33.16], [-0.36, 5.1, 33.1], [-8.09, 3.93, 30.27], [-8.11, 0.6, 30.79]], "largest_force_eV_per_A": 0.013}, "notes_on_the_results": {"known_limit": "Against measurements of liquid metals on crystals with a gap, this method's works of separation did worse than predicting no change. They are those of ideal, clean faces, and can be many times the measured ones, above all on diamond, SiC and nitrides. Our DFT code often warns that a k-mesh, which is shifted off Γ, lacks the crystal's symmetry. For 107 bulk crystals with that warning, the HSE06 gaps were within 0.1 eV of VASP's. Its effect on the slabs is untested. ", "warnings": ["r²SCAN inverts InSb's bands, at least with spin–orbit coupling, so its shifts are those of its p and s levels at Γ, which were told apart once beforehand. Its edges are less sure for that.", "The Fermi level has reached r²SCAN's own conduction band, whose carriers hold it back, so the barriers are less sure. The edges are read just behind the relaxed atoms.", "A negative barrier's size isn't reliable, since the edges were corrected after the charge had settled, and the k-mesh misses the band's extremum. It means that there is little or no barrier, and that the other is about the gap."]}, "run_times": ["structure search with the learned potential PET-MAD and D3 (70 atoms): 143 s on 16 vCPUs (AMD EPYC).", "r²SCAN+rVV10 potentials and edges of a bulk crystal in our DFT code (2 atoms): 5 s on 16 vCPUs (AMD EPYC).", "HSE06 band edges of a bulk crystal in our DFT code (2 atoms): 6 s on 16 vCPUs (AMD EPYC).", "r²SCAN+rVV10 relaxation of a slab in our DFT code, 2 runs (30 to 70 atoms): 324 to 1,674 s each on 16 vCPUs (Intel Xeon).", "r²SCAN+rVV10 single point of a slab in our DFT code, 2 runs (30 to 70 atoms): 271 to 1,401 s each on 16 vCPUs (Intel Xeon).", "r²SCAN+rVV10 relaxation of a slab in our DFT code (40 atoms): 75 s on 16 vCPUs (Intel Xeon).", "r²SCAN+rVV10 single point of a slab in our DFT code (40 atoms): 81 s on 16 vCPUs (Intel Xeon)."]}